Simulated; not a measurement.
{"formula": "Ca3AgIn3Si2", "space_group": "P-62m", "property": "orbital make-up of the electronic states", "method": {"name": "r²SCAN, with Löwdin's projections of the states", "program": "our DFT code", "known_error": "In our tests on 61 crystals, our DFT code and VASP agreed within 0.05 eV on a centre and 1 point on a share nine times in ten, but another choice of orbitals often changes a share by 10 to 60% of itself, and typically moves a centre by 0.1 eV, or by 0.3 for an early metal's d and 0.7 for a metal's p."}, "notes": ["Our DFT code projects the states on free atoms' orbitals, made orthogonal by Löwdin's method, and our own script averages over energy, so counts and shares are approximate.", "A shell's centre is the mean energy of the middle 80% of its filled states, over all its element's atoms, and its marks are the means around their 10% and 90% points. Its count includes its share of the bonds, so a formally empty shell has one too.", "Energies are from the Fermi level, and states are counted down to −12 eV, or −17 for In 5s, In 5p and Si 3p. A shell may have gaps between its marks, so its centre is a mean and needn't be a level. Weight in a distant band can pull a mark far out, and the centre too.", "Densities of states are of both spins, and are converged to about 5%, except beside narrow peaks and in dips. Those at the Fermi level are averaged over about 0.1 eV, so beside a steep edge they take in its tail.", "The rest of the states lies in shells that aren't named, such as most elements' outer s, or in no orbital, as between the atoms. Most metals' empty p shells aren't projected on, so their neighbours' counts and shares take in part of that weight.", "The empty d shell of Ca is projected on for the shares, and not for the counts.", "The d shell of Ca is wide enough to take in part of the neighbours' states, so its weight at the Fermi level can be too high.", "These states are calculated without spin–orbit coupling, which would split In 5p."], "structure": {"cell": {"a": 7.323, "c": 4.51}, "sites": [["Ca", "3f", 0.4217, 0, 0], ["Ag", "1a", 0, 0, 0], ["In", "3g", 0.7475, 0, 0.5], ["Si", "2d", "1/3", "2/3", 0.5]], "relaxed_in": "r²SCAN", "starting_structure": "a guess, made by putting other elements into a known structure and scaling its cell"}, "values": {"filled_shells": {"Ag 4d": {"electrons_per_atom": 9.7, "centre_eV": -5.4, "lower_mark_eV": -5.9, "upper_mark_eV": -4.8}, "In 5s": {"electrons_per_atom": 1.3, "centre_eV": -5.89, "lower_mark_eV": -8.9, "upper_mark_eV": -1.6}, "In 5p": {"electrons_per_atom": 2.5, "centre_eV": -3.02, "lower_mark_eV": -7.5, "upper_mark_eV": -0.7}, "Si 3p": {"electrons_per_atom": 3.5, "centre_eV": -2.36, "lower_mark_eV": -5.4, "upper_mark_eV": -0.9}}, "states_at_the_fermi_level_per_eV_per_atom": 0.18, "mean_states_per_eV_per_atom_in_ranges_from_the_fermi_level": {"−1.5 to 0 eV": 0.41, "−0.3 to 0 eV": 0.21, "0 to 0.3 eV": 0.18, "0 to 1.5 eV": 0.35}, "shares_at_the_fermi_level_percent": {"In 5p": 29, "Ca 3d": 22, "Si 3p": 20, "In 5s": 15, "Ag 4d": 3, "the rest": 11}, "states_at_the_fermi_level_per_eV_per_atom_of_its_element": {"Ca 3d": 0.12, "Ag 4d": 0.046, "In 5s": 0.082, "In 5p": 0.16, "Si 3p": 0.16}}, "ground_state": {"method": "r²SCAN", "program": "our DFT code", "energy_above_hull_meV_per_atom": 50, "magnetic_order": "none"}, "notes_on_the_results": {"notes": ["Within 1.5 eV of the Fermi level the density of states, per eV and atom and averaged over about 0.1 eV, is highest (0.70) at −1.20 eV. It stays above half of that from −2.93 to −0.58 eV, which reaches beyond those 1.5 eV. Within 1.5 eV of the Fermi level it is lowest (0.18) at +0.10 eV."]}, "run_times": {"this_property": ["Our DFT code, r²SCAN single point with density of states, 2 runs (9 atoms, 288 k-points, 1,815-point k-mesh for the density of states): 28 to 40 s each on 16 vCPUs (Intel Xeon).", "Of these, the runs added for the analysis of the shells (methods run: r²SCAN) used 11 vCPU-minutes.", "Of these, the runs added for the analysis of the Fermi level (methods run: r²SCAN) used 7.5 vCPU-minutes.", "A calculation may also rest on runs that weren't added for it."]}}